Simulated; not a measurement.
{"series": "Adsorption of GaMe3 on monoclinic HfO₂(001)", "what_changes": "how the surface is ended", "about": "These values are gathered from the members' own records, and the series may have further members that aren't given here. A pair of members is compared in the methods that have both. The methods disagree on it if two put it in opposite orders, each by more than any stated margin, and it's otherwise too close to tell if one is within that margin. Signs are counted likewise. A percentage is null where the mean size is within the margin. Agreement between methods doesn't show that they're right.", "quantities": [{"quantity": "adsorption energy, in eV", "methods_and_checks": ["Plane-wave PAW DFT, with one adsorbate in a periodic slab's cell. A learned potential proposed the poses, r²SCAN+rVV10 relaxed the best, and the other functionals took its lowest structure, which they relaxed again on metals and left as it was elsewhere, so another form may be lower in them. Each value is for the lowest structure found in which the adsorbate stays whole, counted from the clean slab and the free adsorbate, and is negative for binding. A member that reacted in every start, or in effect in its lowest structure, is missing. Reactions weren't searched for and no barrier was calculated, so a member with no remark on a lower product may be only metastable too. Members can also differ in their cell, as each one's coverage shows, and unlike surfaces in their slab's thickness and in how fully they're ended."], "members": [{"member": "bare monoclinic HfO₂(001)", "note": "0.9 per nm²; C bonded to the surface's Hf at 2.50 Å; counted from a metastable form of the clean slab; its class is unchecked against measurements", "r²SCAN+rVV10": -1.67, "rev-vdW-DF2": -1.22, "RPBE-D3": -1.07, "HSE06-D3": -1.72, "ωB97M-V": -1.64}, {"member": "fluorinated monoclinic HfO₂(001), with 7.6 bridging F per nm²", "note": "0.9 per nm²; C bonded to the surface's Hf at 2.51 Å; counted from a metastable form of the clean slab; its class is unchecked against measurements", "r²SCAN+rVV10": -1.14, "rev-vdW-DF2": -0.8, "RPBE-D3": -0.67, "HSE06-D3": -1.18, "ωB97M-V": -1.15}, {"member": "aminated monoclinic HfO₂(001), with 3.8 bridging NH₂ and 3.8 bridging OH per nm²", "note": "0.9 per nm²; Ga bonded to the surface's O at 2.10 Å; counted from a metastable form of the clean slab; its class is unchecked against measurements", "r²SCAN+rVV10": -1.09, "rev-vdW-DF2": -0.8, "RPBE-D3": -0.87, "HSE06-D3": -1.18, "ωB97M-V": -1.12}, {"member": "hydroxylated monoclinic HfO₂(001), with 7.6 bridging OH per nm²", "note": "0.9 per nm²; Ga bonded to the surface's O at 2.06 Å; its class is unchecked against measurements", "r²SCAN+rVV10": -1.18, "rev-vdW-DF2": -0.87, "RPBE-D3": -0.83, "HSE06-D3": -1.24, "ωB97M-V": -1.2}], "agreement": {"margin": 0.05, "all methods": {"on_each_member's_sign": {"agree": 4, "disagree": 0}, "on_each_pair's_order": {"agree": 3, "disagree": 0, "too_close_to_tell": 3}}, "rev-vdW-DF2 against r²SCAN+rVV10": {"on_each_member's_sign": {"agree": 4, "disagree": 0}, "on_each_pair's_order": {"agree": 4, "disagree": 0, "too_close_to_tell": 2}, "mean_difference": 0.347, "mean_absolute_difference_as_percent_of_the_mean_size": 27.4, "mean_absolute_difference_in_changes_between_members_as_percent_of_their_mean_size": 28.7}, "RPBE-D3 against r²SCAN+rVV10": {"on_each_member's_sign": {"agree": 4, "disagree": 0}, "on_each_pair's_order": {"agree": 3, "disagree": 0, "too_close_to_tell": 3}, "mean_difference": 0.41, "mean_absolute_difference_as_percent_of_the_mean_size": 32.3, "mean_absolute_difference_in_changes_between_members_as_percent_of_their_mean_size": 70.8}, "HSE06-D3 against r²SCAN+rVV10": {"on_each_member's_sign": {"agree": 4, "disagree": 0}, "on_each_pair's_order": {"agree": 4, "disagree": 0, "too_close_to_tell": 2}, "mean_difference": -0.06, "mean_absolute_difference_as_percent_of_the_mean_size": 4.7, "mean_absolute_difference_in_changes_between_members_as_percent_of_their_mean_size": 9.0}, "ωB97M-V against r²SCAN+rVV10": {"on_each_member's_sign": {"agree": 4, "disagree": 0}, "on_each_pair's_order": {"agree": 4, "disagree": 0, "too_close_to_tell": 2}, "mean_difference": -0.0075, "mean_absolute_difference_as_percent_of_the_mean_size": 1.8, "mean_absolute_difference_in_changes_between_members_as_percent_of_their_mean_size": 10.7}}}]}